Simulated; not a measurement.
{"reaction": "WOF4 + HI → WOF3I + HF", "what": "Protolysis in the gas: the I of HI takes the place of F on W, and that leaves with its H.", "about": "One reaction of two uncharged molecules in the gas. The first is a precursor for atomic layer or chemical vapour deposition, a fragment of one or the product of its earlier exchanges, and the other a co-reactant, etchant, by-product or radical that it may meet. Such reactions run where doses overlap, and are only analogues of those on a surface. The reaction was listed by rule, so the same pair may react faster in another way, and its molecules may never have been made. Each is taken as a monomer, though some, such as BH3 and many of Al's, dimerise. Formulas show which atoms are joined, and no multiple bonds.", "method": {"program": "PySCF 2.15.1, in Gaussian basis sets with density fitting. Elements beyond Kr have scalar-relativistic core potentials, and lighter ones no relativity.", "search": "The learned potential OrbMol-v2 searched each molecule's shapes, conformers and spins. It sought the path from random guesses with the bonds half made, and by drawing the free molecules together, and followed each saddle down on both sides. Isomers of one complex are taken to interconvert freely.", "structures": "The lowest few forms of each molecule and the lowest path's saddles were relaxed in ωB97X-D3(BJ), in def2-TZVP with def2-SVP on C and H. So were that path's intermediates, and the reactants' complex and the deepest one where the potential binds them by over 34 kJ/mol, in one whole spin. That functional also gave the harmonic vibrations (by finite differences), the dipoles, the Mayer bond orders and the Hirshfeld charges, whose free atoms are spherical, spin-restricted Hartree–Fock ones.", "energies": "Single points on those structures in def2-TZVPD, with no counterpoise correction. ωB97M-V is the main method, and each molecule has the spin that is lowest in it. Open shells are unrestricted, and so is a singlet saddle, pair's complex or molecule with a partly filled d shell, where ωB97X-D3(BJ) finds that lower. Those states were tested for stability only in that functional, from which the others start. The d⁰ molecules of Cr, Ru and Os were tested too, unless a doubt says otherwise, but are taken as open shells only where all four functionals prefer that by 8 kJ/mol or more, since exact exchange favours it. Other singlet molecules are restricted and untested. r²SCAN has no exact exchange, and usually puts barriers too low. Spin–orbit coupling is left out, but for the levels of free O, OH and halogen atoms, which are from separate first-order PBE0 runs in our DFT code.", "CCSD(T)": "On restricted Hartree–Fock orbitals with a frozen core, in def2-TZVPP, plus MP2's change on going to def2-QZVPP. It isn't extrapolated to a complete basis. Transition metals' outer s and p shells, and the d shells of Ga to Br and In to I, are correlated in these valence bases with no counterpoise correction, which overbinds their saddles and complexes (by up to 26 kJ/mol, or 39%, in a few tests in MP2).", "thermal_terms": "Ideal gases at 1 bar, of rigid rotors with unscaled harmonic vibrations, each in one conformer. The entropy of modes under about 100 cm⁻¹ is damped by Grimme's formula. All the methods share these terms.", "rates": "Transition-state theory from the free reactants over each saddle, with Eckart's tunnelling. That is in series with their meeting, as hard spheres 5 Å across, and with the products' parting, by detailed balance with such a meeting (or for a single product, with its falling apart at kT/h). They're forward rates, in the limit of high pressure, with any complex in a steady state. An error of 10 kJ/mol changes one eightfold at 300 °C. The shared entropies' error can be tenfold too, and isn't in the spread."}, "known_errors": ["Against measurements on small molecules, ωB97M-V missed three of our five marks. Its reaction enthalpies are off by 7 kJ/mol on average (8%) in 27 cases with no transition metal, which passed, and by 20 (24%) in 14 with one, which missed. Its 16 rates of abstraction are off threefold on average, which passed. Its 12 other rates are off twentyfold, and their changes between like cases by 106%, which missed. The worst are its only two of transition metals: Ti(NMe2)4 with NH3 is ten million times too slow, for no known reason, and Fe(CO)4 with H2, which changes spin, 20,000 times too fast. Its 20 activation energies are off by 7 kJ/mol (42%), which missed. In that order CCSD(T), which lacks that Ti case, is off by 6%, 16%, elevenfold, eightfold and 21%. Four more cases have no calculated rate. Nearly all the rates are of silanes and germanes, and none is of Mo, W, Ru, Rh or Ir, nor of an exchange between centres, a silylation, an addition to an oxo or a transfer of O.", "In 47 random cases with a rate, most of them small, a separate search from other random starts gave one over ten times higher in 1 (2%), by 300,000 times, and over ten times lower in 2.", "DFT refines only the potential's lowest saddle for a stage, unless that fails. "], "molecules": {"WOF4": {"spin": "singlet", "reacting_bonds": ["W–F 1.85 Å, order 1.02"], "charges_e": ["W +1.01"], "dipole_D": 0.39, "symmetry_number": 4}, "HI": {"spin": "singlet", "reacting_bonds": ["H–I 1.61 Å, order 0.99"], "dipole_D": 0.51, "symmetry_number": 1}, "WOF3I": {"spin": "singlet", "reacting_bonds": ["W–I 2.61 Å, order 1.15"], "charges_e": ["W +0.86"], "dipole_D": 1.15, "symmetry_number": 1}, "HF": {"spin": "singlet", "reacting_bonds": ["H–F 0.93 Å, order 0.97"], "dipole_D": 1.9, "symmetry_number": 1}}, "reaction_enthalpy_at_298_K_kJ_mol": {"ωB97M-V": 44.6, "PW6B95-D3(BJ)": 33.0, "PBE0-D3(BJ)": 30.9, "r²SCAN-D4": 42.8, "CCSD(T)": 33.8, "range": "13.7 kJ/mol, 37% of their mean size", "signs": "agree"}, "of_which_zero_point_kJ_mol": 5.6, "reaction_entropy_at_298_K_J_mol_K": 8.9, "ωB97M-V_reaction_free_energy_at_1_bar_kJ_mol": {"100 °C": 41.4, "200 °C": 40.6, "300 °C": 39.8, "400 °C": 39.0}, "paths": [{"whole_spin": "singlet", "tries": 192, "path": "The lowest found. A lower one may exist.", "stages": [{"saddle_between": "the reactants' complex and the products' complex, by descents in DFT", "imaginary_mode_cm-1": "591i", "enthalpy_over_the_free_reactants_at_298_K_kJ_mol": {"ωB97M-V": 59.1, "PW6B95-D3(BJ)": 57.6, "PBE0-D3(BJ)": 50.5, "r²SCAN-D4": 47.3, "CCSD(T)": 54.1, "range": "11.8 kJ/mol, 22% of their mean size", "signs": "agree"}, "of_which_zero_point_kJ_mol": 1.1, "entropy_at_298_K_J_mol_K": -143.2, "parting": ["W–F 2.07 Å, order 0.53", "H–I 1.89 Å, order 0.52"], "forming": ["W–I 2.96 Å, order 0.50", "H–F 1.17 Å, order 0.43"], "charge_on_the_first_reactants_atoms_e": 0.0, "structure_Å": "W 0.00 0.00 0.00; F 1.96 -0.53 0.40; F -1.51 0.76 -0.68; F 0.14 -1.19 -1.40; F 0.35 1.44 1.10; O -0.58 -1.05 1.16; I 1.89 1.49 -1.73; H 2.36 0.21 -0.42"}], "lowest_complexes_found": [{"what": "the products' complex", "enthalpy_over_the_free_reactants_at_298_K_kJ_mol": {"ωB97M-V": 8.0, "PW6B95-D3(BJ)": 2.0, "PBE0-D3(BJ)": 1.3, "r²SCAN-D4": 6.9, "range": "6.7 kJ/mol, of values near zero", "signs": "too near zero to tell"}, "entropy_at_298_K_J_mol_K": -120.3, "parting": ["W–F 2.50 Å, order 0.18", "H–I 2.71 Å, order 0.05"], "forming": ["W–I 2.67 Å, order 0.99", "H–F 0.94 Å, order 0.90"], "charge_on_the_first_reactants_atoms_e": -0.11}]}], "rates": {"°C": [100, 200, 300, 400], "log10_rate_constant_cm3_per_molecule_and_s": {"ωB97M-V": [-22.1, -20.2, -18.9, -18.0], "PW6B95-D3(BJ)": [-21.9, -20.0, -18.8, -17.9], "PBE0-D3(BJ)": [-20.9, -19.2, -18.1, -17.3], "r²SCAN-D4": [-20.4, -18.9, -17.8, -17.1], "CCSD(T)": [-21.4, -19.6, -18.5, -17.6], "range": [1.7, 1.3, 1.1, 0.9]}, "ωB97M-V_log10_chance_per_collision": [-12.5, -10.6, -9.4, -8.5], "ωB97M-V_limited_at_300_°C_by": "a saddle", "ωB97M-V_tunnelling_factor_at_the_highest_saddle": [1.3, 1.2, 1.1, 1.1]}, "run_times": ["search over shapes, conformers and spins, with the learned potential OrbMol-v2, 4 runs (2 to 6 atoms): 7 to 26 s each on 4 vCPUs (AMD EPYC, Intel Xeon).", "ωB97X-D3(BJ) relaxations and vibrations, and single points in four functionals, in PySCF, 2 runs (6 atoms): 185 to 312 s each on 8 vCPUs (AMD EPYC).", "ωB97X-D3(BJ) relaxations and vibrations, and single points in four functionals, in PySCF, 2 runs (2 atoms): 10 to 11 s each on 4 vCPUs (AMD EPYC).", "search for a reaction's path, with the learned potential OrbMol-v2, 2 runs (8 atoms): 156 to 236 s each on 16 vCPUs (AMD EPYC).", "ωB97X-D3(BJ) saddle search and vibrations, and single points in four functionals, in PySCF (8 atoms): 2,099 s on 8 vCPUs (AMD EPYC).", "ωB97X-D3(BJ) relaxation of a complex, its vibrations, and single points in four functionals, in PySCF (8 atoms): 564 s on 8 vCPUs (AMD EPYC).", "CCSD(T) in a triple-zeta basis, and MP2 in that and a quadruple-zeta one, in PySCF, 2 runs (6 to 8 atoms): 618 to 1,281 s each on 16 vCPUs (AMD EPYC).", "CCSD(T) in a triple-zeta basis, and MP2 in that and a quadruple-zeta one, in PySCF (6 atoms): 486 s on 8 vCPUs (AMD EPYC).", "CCSD(T) in a triple-zeta basis, and MP2 in that and a quadruple-zeta one, in PySCF, 2 runs (2 atoms): 4 to 5 s each on 4 vCPUs (AMD EPYC)."]}